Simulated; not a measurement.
{"material": "P4/nmm InBi(001) on Pnna GeAsSe(001)", "family": "metals on semiconductors and insulators", "design": {"substrate": "GeAsSe", "film": "InBi", "fit": 1}, "method": "One abrupt interface between two stoichiometric slabs in vacuum, at 0 K, with the film strained to the substrate. Each crystal was relaxed beforehand in r²SCAN+rVV10 in VASP. The learned potential PET-MAD ranked its faces and endings, and with D3 chose the arrangement, and but for a ferromagnet set the film's thinning and inner displacements and each slab's far face, which DFT holds as they are. r²SCAN+rVV10 in our DFT code (PAW, 480 eV, dipole correction) relaxed up to 6 Å on each side of the interface, and the same atoms of each slab alone, for up to three pairs of endings. The values are those of the pair with the highest work of separation less what its two cuts cost in the potential. Band edges are those of the unstrained bulk crystals in HSE06, plus any spin–orbit shift from r²SCAN in VASP, lined up by the atoms' potentials in each slab's middle, and followed to the interface along any field there.", "check_against_measurements": {"summary": "The barriers were compared with published measurements on 249 pairs, whatever face was measured and with a pair's two barriers related by its measured gap, and were 0.45 eV off for electrons and 0.53 for holes (root mean square), with the largest misses on wide gaps. Their differences between two substrates under one metal beat predicting none, though for electrons only narrowly without the gaps of over 5 eV, but those between two metals on one substrate didn't: they were 0.44 eV off against 0.38, though 70% of those measured at 0.2 eV or more had the right sign. The works were compared with those of 62 pairs, mostly from liquid drops on ceramics or glass and then raised by 28% (the median by which the solid metals' calculated surface energies exceed their liquids' measured surface tensions), and were 0.76 J/m² too high on average, most of all on nitrides, SiC and diamond, and their differences were worse than predicting none (1.04 against 0.54 J/m²). The dipole is unchecked. Where two metals' barriers were calculated to differ by 0.65 eV or more, the measured difference was typically a third of that, so a ranking of metals is the calculation's, and may not hold in real contacts. The 25 electron barriers that were calculated at 0.6 eV or less, with 1.5 eV or more for holes, were 0.5 eV too low on average. About a fifth of the library was added after this comparison: most of its magnets, ordered alloys and semimetals, every crystal of over 24 atoms, and those with Pr, Nd or a noble gas. Eleven electron barriers with those metals, seven of them Cr's, were then 0.77 eV off, or 0.43 without Cr on BN, which was 2.2 eV too low. Three more were stopped unfinished.", "properties": {"electron barrier": {"bar": "missed, with an error in a change of substrate of 0.63 eV, against a bar of 0.40 and 1.31 for predicting no change", "least_change_taken_as_resolved": "0.65 eV"}, "hole barrier": {"bar": "missed, with an error in a change of substrate of 0.80 eV, against a bar of 0.40 and 1.71 for predicting no change", "least_change_taken_as_resolved": "0.8 eV"}}, "failed": {"a barrier's change between two metals on one substrate": "an error of 0.44 eV, against a bar of 0.40 and 0.38 for predicting no change", "work of separation": "an error in a change of 1.04 J/m², against a bar of 0.45 and 0.54 for predicting no change"}}, "known_limit": "Against measurements of liquid metals on crystals with a gap, this method's works of separation did worse than predicting no change. They are those of ideal, clean faces, and can be many times the measured ones, above all on diamond, SiC and nitrides.", "warnings": ["Nothing tests whether the two crystals would react, or whether this interface could be grown. Other faces, endings or oxygen contents can give very different values."], "substrate": {"formula": "GeAsSe", "space_group": "Pnna", "lattice_lengths_A": [5.091, 10.189, 11.843], "face": "(001)", "cells_in_the_ending": 1, "outer_planes_before_relaxing": "As₂Se₂, Ge₃ at 1.6 Å, Ge at 1.8 Å", "hse06_gap_eV": 2.28, "spin_orbit_coupling_included": true, "bare_ionisation_energy_eV": 6.04, "bare_electron_affinity_eV": 3.76}, "film": {"formula": "InBi", "space_group": "P4/nmm", "lattice_lengths_A": [4.867, 4.867, 5.165], "face": "(001)", "cells_in_the_ending": 1, "outer_planes_before_relaxing": "Bi, In₂ at 1.9 Å", "bare_work_function_eV": 4.64}, "fit": "2 cells of InBi(001) on 1 of GeAsSe(001), with [100] along [100], in 51.9 Å² and 72 atoms; the film is strained by +4.7% and +4.6% in the plane and −9.8% along its normal", "values": {"electron_barrier_eV": 1.01, "hole_barrier_eV": 1.27, "work_of_separation_J_per_m2": 0.29, "shortest_distance_across_A": 3.58, "interface_dipole_eV": -0.13}, "standard_errors": {}, "definitions": {"electron_barrier_eV": "The substrate's conduction edge less the Fermi level.", "hole_barrier_eV": "The Fermi level less the substrate's valence edge.", "work_of_separation_J_per_m2": "The energy to part the interface into two relaxed slabs, with the film still strained.", "shortest_distance_across_A": "The shortest distance between an atom of the substrate and one of the film.", "interface_dipole_eV": "How far joining raises the film's levels against the substrate's, from where a common vacuum level puts them."}, "search": ["the learned potential PET-MAD, with D3's dispersion, relaxed 32 placings, and has a work of separation of 0.26 J/m² for this one", "GeAsSe ends, before relaxing and in one cell of its face, in As₂Se₂, Ge₃ at 1.6 Å, Ge at 1.8 Å", "InBi ends, before relaxing and in one cell of its face, in Bi, In₂ at 1.9 Å"], "other_endings": [], "bonding": "shortest distance across 3.58 Å (Bi–As, the film's atom first); contacts within 1.17 times their covalent radii and 0.7 Å of both atoms' shortest: none", "structure": {"cell_A": [[5.091, 0.0, 0.0], [0.0, 10.189, 0.0], [0.0, 0.0, 50.4]], "symbols": "Se Se As As Ge Ge Ge Ge As As Se Se Se Se As As Ge Ge Ge Ge As As Se Se Se Se As As Ge Ge Ge Ge As As Se Se Se Se As As Ge Ge Ge Ge As As Se Se Bi In In Bi Bi In In Bi Bi In In Bi Bi In In Bi Bi In In Bi Bi In In Bi", "substrate_atoms": 48, "positions_from_the_learned_potential_A": [[4.74, 1.58, 6.83], [2.9, 8.61, 6.83], [0.4, 5.96, 7.11], [2.15, 4.23, 7.11], [3.82, 10.19, 8.31], [1.52, 7.64, 8.51], [1.03, 2.56, 8.51], [3.82, 5.1, 8.71], [0.41, 9.31, 9.91], [2.15, 0.88, 9.91], [4.72, 3.49, 10.19], [2.92, 6.7, 10.19], [0.36, 6.69, 12.81], [2.18, 3.5, 12.81], [4.69, 0.87, 13.04], [2.95, 9.32, 13.04], [1.27, 5.09, 14.3], [3.6, 2.55, 14.47], [4.04, 7.64, 14.47], [1.27, 0.0, 14.65], [4.69, 4.22, 15.9], [2.95, 5.97, 15.9], [0.36, 8.6, 16.13], [2.18, 1.59, 16.13], [4.73, 1.59, 18.73], [2.91, 8.6, 18.73], [0.4, 5.97, 18.97], [2.15, 4.22, 18.97], [3.82, 0.0, 20.22], [1.5, 7.64, 20.39], [1.05, 2.55, 20.39], [3.82, 5.09, 20.57], [0.4, 9.32, 21.82], [2.15, 0.87, 21.82], [4.73, 3.5, 22.05], [2.91, 6.69, 22.05], [0.35, 6.68, 24.69], [2.16, 3.49, 24.66], [4.68, 0.86, 24.91], [2.94, 9.29, 24.94], [1.27, 5.08, 26.15], [3.58, 2.55, 26.31], [4.05, 7.62, 26.36], [1.26, 0.0, 26.51], [4.69, 4.2, 27.75], [2.94, 5.94, 27.77], [0.38, 8.6, 28.02], [2.17, 1.6, 27.99], [2.25, 3.64, 43.57], [2.25, 6.19, 41.88], [4.8, 3.64, 41.88], [4.79, 6.19, 40.1], [2.24, 3.64, 38.93], [2.24, 6.19, 37.14], [4.78, 3.64, 37.14], [4.78, 6.19, 35.36], [2.26, 3.65, 34.21], [2.33, 6.2, 32.42], [4.81, 3.61, 32.4], [4.88, 6.19, 30.73], [2.25, 8.74, 43.57], [2.25, 1.09, 41.88], [4.8, 8.74, 41.88], [4.79, 1.1, 40.1], [2.24, 8.73, 38.93], [2.24, 1.09, 37.14], [4.78, 8.73, 37.14], [4.78, 1.09, 35.36], [2.3, 8.77, 34.2], [2.24, 1.11, 32.37], [4.83, 8.77, 32.39], [4.78, 1.11, 30.65]], "relaxed_positions_A": [[4.74, 1.58, 6.83], [2.9, 8.61, 6.83], [0.4, 5.96, 7.11], [2.15, 4.23, 7.11], [3.82, 10.19, 8.31], [1.52, 7.64, 8.51], [1.03, 2.56, 8.51], [3.82, 5.1, 8.71], [0.41, 9.31, 9.91], [2.15, 0.88, 9.91], [4.72, 3.49, 10.19], [2.92, 6.7, 10.19], [0.36, 6.69, 12.81], [2.18, 3.5, 12.81], [4.69, 0.87, 13.04], [2.95, 9.32, 13.04], [1.27, 5.09, 14.3], [3.6, 2.55, 14.47], [4.04, 7.64, 14.47], [1.27, 0.0, 14.65], [4.69, 4.22, 15.9], [2.95, 5.97, 15.9], [0.36, 8.6, 16.13], [2.18, 1.59, 16.13], [4.73, 1.59, 18.73], [2.91, 8.6, 18.73], [0.4, 5.97, 18.97], [2.15, 4.22, 18.97], [3.82, 0.0, 20.22], [1.5, 7.64, 20.39], [1.05, 2.55, 20.39], [3.82, 5.09, 20.57], [0.4, 9.32, 21.82], [2.15, 0.87, 21.82], [4.73, 3.5, 22.05], [2.91, 6.69, 22.05], [0.33, 6.68, 24.68], [2.15, 3.48, 24.64], [4.67, 0.84, 24.9], [2.93, 9.29, 24.94], [1.26, 5.07, 26.14], [3.58, 2.54, 26.3], [4.03, 7.62, 26.37], [1.24, -0.0, 26.51], [4.68, 4.19, 27.74], [2.92, 5.92, 27.76], [0.36, 8.59, 28.02], [2.16, 1.61, 27.98], [2.33, 3.68, 43.63], [2.32, 6.23, 41.94], [4.88, 3.68, 41.94], [4.87, 6.23, 40.16], [2.32, 3.68, 38.99], [2.32, 6.23, 37.2], [4.86, 3.68, 37.2], [4.86, 6.23, 35.41], [2.29, 3.65, 34.24], [2.35, 6.21, 32.42], [4.83, 3.63, 32.39], [4.91, 6.22, 30.72], [2.33, 8.78, 43.63], [2.32, 1.13, 41.94], [4.88, 8.78, 41.94], [4.87, 1.14, 40.16], [2.32, 8.77, 38.99], [2.32, 1.13, 37.2], [4.86, 8.77, 37.2], [4.86, 1.13, 35.41], [2.29, 8.78, 34.25], [2.26, 1.12, 32.36], [4.83, 8.8, 32.39], [4.8, 1.12, 30.63]], "largest_force_eV_per_A": 0.029}, "run_times": ["structure search with the learned potential PET-MAD and D3 (72 atoms): 168 s on 16 vCPUs (AMD EPYC).", "r²SCAN+rVV10 potentials and edges of a bulk crystal in our DFT code (24 atoms): 32 s on 16 vCPUs (Intel Xeon).", "HSE06 band edges of a bulk crystal in our DFT code (24 atoms): 33 s on 60 vCPUs (Intel Xeon).", "r²SCAN+rVV10 relaxation of a slab in our DFT code, 3 runs (24 to 72 atoms): 35 to 106 s each on 16 vCPUs (AMD EPYC, Intel Xeon).", "r²SCAN+rVV10 single point of a slab in our DFT code, 3 runs (24 to 72 atoms): 35 to 123 s each on 16 vCPUs (AMD EPYC, Intel Xeon)."]}